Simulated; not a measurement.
{"material": "amorphous Al₄₇Si₃₈Sr₁₅ oxynitride with 37% N", "family": "silicate, aluminate and oxynitride glasses", "design": {"Al": 47, "Mg": 0, "Sr": 15, "La": 0, "Y": 0, "Sc": 0, "Ta": 0, "Ti": 0, "nitrogen": 37}, "nominal_atomic_percent": {"Al": 19.89, "Si": 16.08, "Sr": 6.35, "O": 36.34, "N": 21.34}, "method": "One small cell of this glass, which a learned potential quenched from the melt. r²SCAN in the DFT code relaxed the atoms without spin, in a cell whose volume the potential had set, and HSE06 was run on the result. A gap lies between a cell's highest filled and lowest empty levels at Γ, so tail and defect states count. The formation energy is from the elements' crystals and O₂ and N₂ molecules, with no correction. The quench is many orders of magnitude faster than any real melt's, and the glass has no hydrogen or pores, so a deposited film may be denser or lighter. This composition may crystallise, unmix or lose nitrogen when it is really melted.", "check_against_measurements": "None of these values has been checked against measurements.", "atoms_in_the_cell": {"Al": 15, "N": 17, "O": 28, "Si": 13, "Sr": 5}, "shows_crystalline_order": false, "formation_energy_ev_per_atom": -2.301, "r2scan_gap_ev": 3.211, "hse06_gap_ev": 4.074, "relaxation": {"converged": true, "steps": 7, "energy_change_ev": -0.096, "largest_force_left_ev_per_angstrom": 0.046}, "structure_from_the_learned_potential": {"cubic_cell_side_angstrom": 9.996, "positions_angstrom": {"Al": [[0.565, 9.751, 8.889], [0.366, 9.269, 3.602], [1.104, 4.386, 8.982], [2.459, 1.655, 8.435], [8.937, 3.263, 3.434], [8.573, 7.69, 2.151], [1.432, 6.65, 4.699], [6.48, 8.054, 6.897], [0.314, 2.336, 1.084], [7.094, 3.019, 0.359], [1.55, 3.661, 4.094], [8.973, 5.048, 1.092], [7.91, 0.814, 2.334], [7.954, 8.37, 8.928], [3.722, 8.1, 5.183]], "N": [[7.825, 1.629, 6.565], [4.437, 9.226, 3.978], [7.503, 4.784, 9.985], [1.873, 8.439, 5.238], [1.714, 8.619, 0.047], [5.411, 5.191, 3.589], [1.895, 9.782, 2.592], [8.202, 4.714, 2.693], [7.918, 1.773, 3.853], [9.725, 3.268, 5.145], [6.905, 6.866, 8.199], [2.667, 3.564, 8.627], [0.161, 6.059, 5.961], [4.629, 4.408, 6.379], [1.425, 1.244, 0.089], [9.988, 0.336, 5.046], [1.495, 0.4, 7.485]], "O": [[3.807, 1.908, 7.179], [5.462, 2.656, 1.024], [4.062, 1.539, 2.86], [9.676, 7.93, 8.765], [6.752, 9.496, 7.998], [3.311, 6.332, 4.971], [7.433, 7.667, 0.547], [4.794, 8.04, 6.554], [0.294, 4.003, 0.487], [6.308, 0.305, 1.77], [8.487, 2.105, 1.181], [9.613, 7.528, 3.873], [3.902, 0.232, 0.689], [1.566, 6.055, 9.257], [7.656, 5.718, 5.105], [1.938, 3.937, 6.134], [9.825, 4.117, 7.803], [5.107, 6.196, 0.247], [9.78, 6.724, 1.12], [8.801, 0.194, 8.98], [7.957, 8.092, 5.942], [0.629, 2.76, 2.769], [3.332, 3.74, 4.012], [1.331, 5.325, 3.536], [7.165, 7.148, 3.017], [9.01, 9.41, 2.296], [6.926, 2.12, 8.893], [2.576, 1.019, 4.96]], "Si": [[4.244, 4.915, 4.764], [6.673, 6.243, 9.737], [4.966, 1.192, 1.539], [8.888, 1.599, 5.274], [2.222, 9.943, 0.941], [3.369, 3.494, 7.048], [7.625, 0.941, 8.047], [1.473, 0.028, 5.846], [0.308, 4.394, 6.281], [0.74, 7.298, 9.854], [3.183, 0.277, 3.608], [8.825, 6.898, 5.299], [7.022, 5.591, 3.553]], "Sr": [[3.815, 6.454, 8.139], [7.248, 4.254, 7.255], [5.193, 8.017, 1.992], [3.863, 4.392, 1.662], [5.473, 1.453, 5.23]]}}, "structure_relaxed_by_dft": {"cubic_cell_side_angstrom": 9.996, "positions_angstrom": {"Al": [[0.556, 9.756, 8.877], [0.375, 9.259, 3.632], [1.116, 4.401, 8.991], [2.439, 1.68, 8.413], [8.946, 3.282, 3.463], [8.58, 7.691, 2.155], [1.442, 6.632, 4.698], [6.477, 8.029, 6.874], [0.318, 2.336, 1.09], [7.1, 2.996, 0.354], [1.569, 3.673, 4.079], [8.965, 5.036, 1.093], [7.904, 0.816, 2.34], [7.944, 8.356, 8.917], [3.711, 8.1, 5.173]], "N": [[7.805, 1.617, 6.554], [4.432, 9.227, 3.98], [7.497, 4.769, 9.969], [1.864, 8.45, 5.198], [1.696, 8.635, 0.049], [5.412, 5.23, 3.592], [1.888, 9.797, 2.597], [8.213, 4.72, 2.695], [7.91, 1.794, 3.845], [9.714, 3.263, 5.161], [6.861, 6.843, 8.191], [2.684, 3.584, 8.651], [0.173, 6.055, 5.962], [4.634, 4.447, 6.402], [1.417, 1.249, 0.084], [9.983, 0.337, 5.054], [1.503, 0.405, 7.483]], "O": [[3.799, 1.942, 7.172], [5.479, 2.635, 1.04], [4.056, 1.536, 2.855], [9.673, 7.925, 8.75], [6.747, 9.476, 7.984], [3.31, 6.334, 4.959], [7.435, 7.645, 0.538], [4.792, 8.026, 6.536], [0.29, 4.005, 0.488], [6.305, 0.287, 1.766], [8.492, 2.089, 1.162], [9.611, 7.527, 3.874], [3.899, 0.228, 0.694], [1.572, 6.076, 9.246], [7.671, 5.711, 5.1], [1.955, 3.964, 6.126], [9.852, 4.1, 7.808], [5.102, 6.177, 0.274], [9.769, 6.71, 1.111], [8.787, 0.175, 8.966], [7.97, 8.088, 5.944], [0.635, 2.752, 2.776], [3.353, 3.75, 4.029], [1.353, 5.329, 3.51], [7.165, 7.152, 3.013], [9.011, 9.413, 2.301], [6.906, 2.106, 8.884], [2.575, 1.019, 4.968]], "Si": [[4.254, 4.932, 4.779], [6.659, 6.238, 9.742], [4.965, 1.179, 1.549], [8.876, 1.592, 5.271], [2.207, 9.96, 0.951], [3.374, 3.522, 7.064], [7.611, 0.926, 8.033], [1.467, 0.03, 5.842], [0.325, 4.389, 6.285], [0.729, 7.307, 9.848], [3.178, 0.279, 3.622], [8.839, 6.89, 5.303], [7.035, 5.595, 3.555]], "Sr": [[3.846, 6.485, 8.129], [7.268, 4.232, 7.266], [5.185, 8.001, 2.016], [3.887, 4.373, 1.689], [5.441, 1.471, 5.244]]}}, "run_times": ["a learned potential's quench at 7 K/ps in LAMMPS, 4 melts to a run, 4 runs (399 to 402 atoms): 7,477 to 7,566 s each on 4 vCPUs (AMD EPYC).", "a learned potential's quench of 6 small cells in LAMMPS (78 atoms): 417 s on 4 vCPUs (AMD EPYC).", "r²SCAN relaxation, 6 runs (78 to 80 atoms): 15 to 51 s each on 16 vCPUs (AMD EPYC, Intel Xeon).", "r²SCAN single point, 6 runs (78 to 80 atoms): 6 to 12 s each on 16 vCPUs (AMD EPYC, Intel Xeon).", "HSE06 single point, 6 runs (78 to 80 atoms): 12 to 21 s each on 16 vCPUs (AMD EPYC, Intel Xeon)."]}